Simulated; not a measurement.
{"title": "Diffusion of Sb through TiSi, as an interstitial", "series": ["Guests in TiSi, between the sites", "Sb in silicides, between the sites"], "method": "Plane-wave PAW DFT in our DFT code, in a neutral periodic cell of the ideal crystal, of fixed size, at 0 K, with no zero-point energy or spin–orbit coupling. The learned potential PET-MAD-S 1.6 proposed starting structures, and gives none of the values. r²SCAN relaxed them with quicker settings: a 2×2×2 k-mesh, a smearing of 0.2 eV, coarser grids, larger cores for a host's late metals, and plane waves that fade out around 390 eV. r²SCAN's energies are single points at those structures, on a 6×6×5 mesh (interpolated from a coarser one) with that cutoff at 390 eV and a search for lower electronic and magnetic states, and are extrapolated from a smearing of 0.1 eV to none. PBEsol, RPBE and optB86b-vdW gave single points on the coarse mesh, with spin only where r²SCAN has moments and with those structures stretched to each one's own lattice, and take r²SCAN's correction for the mesh.", "search": "The potential found 25 forms and tried 120 paths between them. r²SCAN then made 25 relaxations, screened the saddles that could matter by single points, and made 16 climbing-image elastic bands, from bent starts. No saddle's vibrations were calculated. The search lets the guest push out a host atom that stays near, but adds no other defect to the ideal crystal. This is diffusion through the perfect lattice, while in a real film grain boundaries are often much faster.", "definitions": "The migration barrier is the highest saddle of the lowest path found on which the guest can travel without end, over the defect's lowest form. The highest saddle over the guest's own element is the solution energy plus the barrier. The guest comes from rhombohedral Sb. A relaxation volume is by how much the defect would swell the crystal at a fixed shape (which the bulk modulus also assumes), and directions are on the conventional cell's three axes.", "known_errors": "Interstitials' barriers in compounds haven't been checked against measurements. In tests, a final mesh 1.6 times as dense moved 9 barriers by 0.01 eV on average (0.4% of their size, and 0.03 eV at most), and 21 vacancies' formation energies by 0.03 eV on average (1.4% of their size, and 0.13 eV at most). Cells of twice the size moved 14 barriers by 0.09 eV on average (3.0% of their size, and 0.39 eV at most), and 12 vacancies' formation energies by 0.07 eV on average (2.3% of their size, and 0.29 eV at most). VASP in our DFT code's place moved 7 barriers by 0.01 eV on average (0.3% of their size, and 0.02 eV at most), and 4 vacancies' formation energies by 0.01 eV on average (0.3% of their size, and 0.02 eV at most). The search can miss a lower path or form. Of 53 routes that a test searched again, twice as hard and with other potentials, 4 ended with a saddle or a resting form over 0.1 eV lower, and 2 with one that much higher, by up to 23% of the barrier. ", "host": {"name": "TiSi", "structure": "FeB type", "space_group": "Pnma (62)", "r²SCAN lattice constants, Å": [6.507, 3.631, 4.99], "r²SCAN bulk modulus, GPa": 155, "supercell": "96 sites, at least 11.91 Å from their images", "formation energy, eV per atom": {"r²SCAN": -0.81, "PBEsol": -0.85, "RPBE": -0.74, "optB86b-vdW": -0.77}, "r²SCAN mean Bader charges, e": {"Ti": 1.26, "Si": -1.26}, "r²SCAN chemical potentials, in eV from the pure elements'": {"Ti-rich": {"Ti": 0.0, "Si": -1.61}, "Si-rich": {"Ti": -1.61, "Si": 0.0}}}, "values": {"migration barrier, eV": {"r²SCAN": 2.27, "PBEsol": 2.13, "RPBE": 2.02, "optB86b-vdW": 2.06}, "solution energy, eV": {"r²SCAN": 5.94, "PBEsol": 5.54, "RPBE": 5.59, "optB86b-vdW": 5.62}, "highest saddle over the guest's own element, eV": {"r²SCAN": 8.21, "PBEsol": 7.67, "RPBE": 7.61, "optB86b-vdW": 7.68}, "directions": "That barrier is for travel along [1 0 0] or any equivalent.", "migration barrier in all three dimensions, eV": {"r²SCAN": 3.06, "PBEsol": 3.07, "RPBE": 2.82, "optB86b-vdW": 2.92}, "with the guest never resting on a host atom's site": {"lowest such form over the lowest of all, eV": {"r²SCAN": 2.42, "PBEsol": 2.41, "RPBE": 2.23, "optB86b-vdW": 2.31}, "migration barrier from that form, eV": {"r²SCAN": 0.65, "PBEsol": 0.66, "RPBE": 0.6, "optB86b-vdW": 0.62}}, "agreement": "r²SCAN, PBEsol, RPBE and optB86b-vdW put the migration barrier from 2.02 to 2.27 eV, a spread of 11% of r²SCAN's value."}, "rates": {"about": "Each is log₁₀ of a rate in s⁻¹, as ν exp(−E/kT) with that functional's energy. ν is 2.4 THz, the frequency in a sine-shaped well of the limiting hop's r²SCAN height, length and mass. That leaves out the entropy and the number of equivalent hops, which can add two or more decades, and an error of 0.1 eV is 0.75 decades at 400 °C.", "one interstitial's passages over the highest saddle": {"100 °C": {"r²SCAN": -18.3, "PBEsol": -16.4, "RPBE": -15.0, "optB86b-vdW": -15.4}, "400 °C": {"r²SCAN": -4.6, "PBEsol": -3.6, "RPBE": -2.8, "optB86b-vdW": -3.0}, "800 °C": {"r²SCAN": 1.7, "PBEsol": 2.4, "RPBE": 2.9, "optB86b-vdW": 2.7}}}, "the lowest form, in r²SCAN": {"form": "The guest is on a site of Si, 0.14 Å from its centre. An atom of Si (3.3 Å from the guest) lies off the sites, 2.32 Å from an atom of Ti.", "guest's nearest atoms' distances, Å": {"Si": [2.6, 2.63, 3.31, 3.35], "Ti": [2.63, 2.65, 2.67, 2.67, 2.72, 2.81, 2.91]}, "guest's Bader charge, e": -1.13, "guest's Bader volume, Å³": 23.4, "guest's moment, μB": 0.0, "relaxation volume, Å³": 28.2, "atoms around the guest (x y z from it, Å)": "Si 0.62 -1.93 1.64; Si 0.67 1.95 1.63; Ti -0.86 0.04 -2.49; Ti -1.83 -1.90 0.20; Ti 1.57 -1.88 -1.06; Ti -1.81 1.95 0.20; Ti 1.28 2.04 -1.26; Ti -0.75 0.03 2.71; Ti 2.46 -0.26 1.53; Si -3.17 0.03 -0.97; Si 2.76 1.83 0.52; Si 3.33 0.03 -0.98"}, "the highest saddle, in r²SCAN": {"on a hop in which": "the guest moves 3.23 Å, an atom of Si moves 2.55 Å and an atom of Si moves 2.41 Å", "guest's nearest atoms' distances, Å": {"Ti": [2.41, 2.41, 2.69, 2.69, 2.71], "Si": [2.51, 2.52]}, "guest's Bader charge, e": -0.98, "guest's Bader volume, Å³": 21.5, "guest's moment, μB": 0.0, "relaxation volume, Å³": 34.6, "atoms around the guest (x y z from it, Å)": "Ti 0.04 2.41 0.08; Ti 0.04 -2.41 0.08; Si -2.47 0.00 -0.42; Si 2.16 0.00 -1.30; Ti 2.37 0.00 1.27; Ti -1.01 0.00 2.50; Ti -0.99 0.00 -2.52; Si 0.89 1.85 2.44; Si 0.89 -1.85 2.43; Si 0.90 1.84 -2.55; Si 0.90 -1.84 -2.55; Si -2.43 1.84 1.28; Si -2.43 -1.85 1.28"}, "path": {"about": "Energies here are r²SCAN's with the quicker settings, over form A, which is the lowest with the final ones. These hops can be repeated without end, and each round advances the guest by 3.25 Å along [1 0 0] on average.", "forms": {"A": {"energy, eV": 0.0, "form": "The guest is on a site of Si, 0.14 Å from its centre. An atom of Si (3.3 Å from the guest) lies off the sites, 2.32 Å from an atom of Ti."}, "B": {"energy, eV": 0.07, "form": "The guest is on a site of Si, 0.12 Å from its centre. An atom of Si (3.3 Å from the guest) lies off the sites, 2.32 Å from an atom of Ti."}, "C": {"energy, eV": 0.04, "form": "The guest is on a site of Si, 0.1 Å from its centre. An atom of Si (4.1 Å from the guest) lies off the sites, 2.32 Å from an atom of Ti."}, "D": {"energy, eV": 0.23, "form": "The guest is on a site of Si, 0.12 Å from its centre. An atom of Si (4.3 Å from the guest) lies off the sites, 2.3 Å from an atom of Ti."}, "E": {"energy, eV": 0.31, "form": "The guest is on a site of Si, 0.15 Å from its centre. An atom of Si (2.6 Å from the guest) lies off the sites, 2.26 Å from an atom of Ti."}, "F": {"energy, eV": 0.38, "form": "The guest is on a site of Si, 0.1 Å from its centre. An atom of Si (2.6 Å from the guest) lies off the sites, 2.26 Å from an atom of Ti."}, "G": {"energy, eV": 0.11, "form": "The guest is on a site of Si, 0.19 Å from its centre. An atom of Si (4.7 Å from the guest) lies off the sites, 2.31 Å from an atom of Ti."}, "H": {"energy, eV": 0.26, "form": "The guest is on a site of Si, 0.04 Å from its centre. Empty or shared site: Si (2.4 Å from the guest). An atom of Si (2.9 Å from the guest) lies off the sites, 2.28 Å from an atom of Ti. An atom of Si (2.9 Å from the guest) lies off the sites, 2.28 Å from an atom of Ti."}}, "hops": [{"from": "B", "to": "C", "in which": "an atom of Si moves 2.55 Å", "top, eV": 1.77}, {"from": "C", "to": "D", "in which": "an atom of Si moves 2.35 Å and an atom of Si moves 2.33 Å", "top, eV": 0.73}, {"from": "D", "to": "E", "in which": "an atom of Si moves 2.52 Å", "top, eV": 1.75}, {"from": "E", "to": "F", "in which": "the guest moves 3.23 Å, an atom of Si moves 2.55 Å and an atom of Si moves 2.41 Å", "top, eV": 2.25}, {"from": "F", "to": "G", "in which": "an atom of Si moves 2.41 Å and an atom of Si moves 2.33 Å", "top, eV": 1.3}, {"from": "G", "to": "A", "in which": "an atom of Si moves 2.55 Å", "top, eV": 1.57}, {"from": "A", "to": "H", "in which": "an atom of Si moves 1.22 Å and an atom of Si moves 1.2 Å", "top, eV": 0.33}, {"from": "H", "to": "C", "in which": "an atom of Si moves 1.25 Å and an atom of Si moves 1.21 Å", "top, eV": 0.33}, {"from": "C", "to": "B", "in which": "an atom of Si moves 2.55 Å", "top, eV": 1.77}]}, "run_times": ["r²SCAN relaxation of the perfect supercell, in our DFT code (96 atoms): 67 s on 16 vCPUs (AMD EPYC).", "r²SCAN single points at the full cutoff, on the fine mesh with a search for lower electronic states, and on the coarse mesh, in our DFT code, 6 runs (96 to 97 atoms): 22 to 39 s each on one H100.", "single points in PBEsol, RPBE, optB86b-vdW, in our DFT code, 2 runs (96 to 97 atoms): 13 to 24 s each on one H100.", "relaxations of a reference crystal or molecule in each functional, in our DFT code, 8 runs (2 to 8 atoms): 5 to 56 s each on 8 vCPUs (AMD EPYC).", "a search for forms and paths with the learned potential PET-MAD-S 1.6, which only proposes structures, 2 runs (97 atoms): 1,853 to 2,119 s each on 8 vCPUs (AMD EPYC, Intel Xeon).", "a stretch of the search for the lowest path, which is many r²SCAN relaxations and elastic bands, in our DFT code (97 atoms): 310 s on one H100."]}